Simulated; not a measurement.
{"series": "The wires of Cu (fcc) along [110]", "what_changes": "the diameter, and with it the cross-section's shape and any surplus element", "about": "These values are gathered from the members' own records, and the series may have further members that aren't given here. A pair of members is compared in the methods that have both. The methods disagree on it if two put it in opposite orders, each by more than any stated margin, and it's otherwise too close to tell if one is within that margin. Signs are counted likewise. A percentage is null where the mean size is within the margin. Agreement between methods doesn't show that they're right.", "quantities": [{"quantity": "the ballistic conductance per area along [110], in 1/(fΩ m²)", "methods_and_checks": ["Plane-wave DFT in VASP, for perfect, free-standing cuts through the crystal, relaxed in r²SCAN in their shortest repeat, and scaled to each other method's lattice. Sizes are nominal. The ballistic conductance counts the open channels at 300 K, and isn't a resistivity. It hasn't been checked against measurements."], "members": [{"member": "0.48 nm, of Cu4", "r²SCAN": 1.29, "PBEsol": 1.29, "RPBE": 1.22}, {"member": "0.63 nm, of Cu7", "r²SCAN": 1.47, "PBEsol": 1.48, "RPBE": 1.38}, {"member": "0.76 nm, of Cu10", "r²SCAN": 1.37, "PBEsol": 1.38, "RPBE": 1.3}, {"member": "1.02 nm, of Cu18", "r²SCAN": 1.11, "PBEsol": 1.09, "RPBE": 1.11}, {"member": "1.15 nm, of Cu23", "r²SCAN": 1.08, "PBEsol": 1.09, "RPBE": 1.04}, {"member": "1.57 nm, of Cu43", "r²SCAN": 1.14, "PBEsol": 1.15, "RPBE": 1.06}, {"member": "1.99 nm, of Cu69", "r²SCAN": 1.11, "PBEsol": 1.11, "RPBE": 1.07}], "agreement": {"margin": 0.04, "all methods": {"on_each_member's_sign": {"agree": 7, "disagree": 0}, "on_each_pair's_order": {"agree": 15, "disagree": 1, "too_close_to_tell": 5}}, "PBEsol against r²SCAN": {"on_each_member's_sign": {"agree": 7, "disagree": 0}, "on_each_pair's_order": {"agree": 16, "disagree": 0, "too_close_to_tell": 5}, "mean_difference": 0.00286, "mean_absolute_difference_as_percent_of_the_mean_size": 0.7, "mean_absolute_difference_in_changes_between_members_as_percent_of_their_mean_size": 6.4}, "RPBE against r²SCAN": {"on_each_member's_sign": {"agree": 7, "disagree": 0}, "on_each_pair's_order": {"agree": 15, "disagree": 0, "too_close_to_tell": 6}, "mean_difference": -0.0557, "mean_absolute_difference_as_percent_of_the_mean_size": 4.6, "mean_absolute_difference_in_changes_between_members_as_percent_of_their_mean_size": 20.3}}}, {"quantity": "the excess energy over the bulk and any surplus element, for the nominal surface, in J/m²", "methods_and_checks": ["Plane-wave DFT in VASP, for perfect, free-standing cuts through the crystal, relaxed in r²SCAN in their shortest repeat, and scaled to each other method's lattice. Sizes are nominal. The ballistic conductance counts the open channels at 300 K, and isn't a resistivity. It hasn't been checked against measurements."], "members": [{"member": "0.48 nm, of Cu4", "r²SCAN": 1.83, "PBEsol": 1.89, "RPBE": 1.27}, {"member": "0.63 nm, of Cu7", "r²SCAN": 1.88, "PBEsol": 1.95, "RPBE": 1.33}, {"member": "0.76 nm, of Cu10", "r²SCAN": 1.85, "PBEsol": 1.92, "RPBE": 1.3}, {"member": "1.02 nm, of Cu18", "r²SCAN": 1.79, "PBEsol": 1.85, "RPBE": 1.26}, {"member": "1.15 nm, of Cu23", "r²SCAN": 1.76, "PBEsol": 1.83, "RPBE": 1.24}, {"member": "1.57 nm, of Cu43", "r²SCAN": 1.74, "PBEsol": 1.8, "RPBE": 1.22}, {"member": "1.99 nm, of Cu69", "r²SCAN": 1.74, "PBEsol": 1.8, "RPBE": 1.22}], "agreement": {"margin": 0.03, "all methods": {"on_each_member's_sign": {"agree": 7, "disagree": 0}, "on_each_pair's_order": {"agree": 13, "disagree": 0, "too_close_to_tell": 8}}, "PBEsol against r²SCAN": {"on_each_member's_sign": {"agree": 7, "disagree": 0}, "on_each_pair's_order": {"agree": 15, "disagree": 0, "too_close_to_tell": 6}, "mean_difference": 0.0643, "mean_absolute_difference_as_percent_of_the_mean_size": 3.6, "mean_absolute_difference_in_changes_between_members_as_percent_of_their_mean_size": 8.5}, "RPBE against r²SCAN": {"on_each_member's_sign": {"agree": 7, "disagree": 0}, "on_each_pair's_order": {"agree": 13, "disagree": 0, "too_close_to_tell": 8}, "mean_difference": -0.536, "mean_absolute_difference_as_percent_of_the_mean_size": 29.8, "mean_absolute_difference_in_changes_between_members_as_percent_of_their_mean_size": 29.6}}}]}